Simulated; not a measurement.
{"series": "OH replaced by X (5.0 per nm²), on amorphous HfO₂ with 6.7 OH per nm²", "what_changes": "the halogen X", "about": "These values are gathered from the members' own records, and the series may have further members that aren't given here. A pair of members is compared in the methods that have both. The methods disagree on it if two put it in opposite orders, each by more than any stated margin, and it's otherwise too close to tell if one is within that margin. Signs are counted likewise. A percentage is null where the mean size is within the margin. Agreement between methods doesn't show that they're right.", "quantities": [{"quantity": "the mean energy of OH(surface) + HX(g) → X(surface) + H₂O(g), in eV", "methods_and_checks": ["r²SCAN+rVV10, on the lowest structures that a search on learned potentials and DFT's relaxations found. A mean or a change counts from the starting surface. RPBE, rev-vdW-DF2 and HSE06 are single points on the r²SCAN+rVV10 structures and lattice, and of those only rev-vdW-DF2 has dispersion. The cell keeps the untreated lattice, so a modified layer can be strained. Energies have no zero-point, thermal or spin–orbit terms, and none is a barrier. These values haven't been checked against measurements."], "members": [{"member": "F", "note": "Back bonds broken in the cell, besides those of the atoms that were exchanged: 2. Added atoms that lie beneath a neighbour: 0. New bonds among the surface's own atoms: 2 Hf–O.", "r²SCAN+rVV10": -0.46, "RPBE": -0.55, "rev-vdW-DF2": -0.43, "HSE06": -0.49}, {"member": "Cl", "note": "Back bonds broken in the cell, besides those of the atoms that were exchanged: 1. Added atoms that lie beneath a neighbour: 0. New bonds among the surface's own atoms: 1 Hf–O.", "r²SCAN+rVV10": -0.25, "RPBE": -0.23, "rev-vdW-DF2": -0.23, "HSE06": -0.25}, {"member": "Br", "note": "Back bonds broken in the cell, besides those of the atoms that were exchanged: 2. Added atoms that lie beneath a neighbour: 0. New bonds among the surface's own atoms: 1 Hf–O.", "r²SCAN+rVV10": -0.28, "RPBE": -0.2, "rev-vdW-DF2": -0.23, "HSE06": -0.25}], "agreement": {"margin": 0.03, "all methods": {"on_each_member's_sign": {"agree": 3, "disagree": 0}, "on_each_pair's_order": {"agree": 2, "disagree": 0, "too_close_to_tell": 1}}, "RPBE against r²SCAN+rVV10": {"on_each_member's_sign": {"agree": 3, "disagree": 0}, "on_each_pair's_order": {"agree": 2, "disagree": 0, "too_close_to_tell": 1}, "mean_difference": 0.00333, "mean_absolute_difference_as_percent_of_the_mean_size": 19.2, "mean_absolute_difference_in_changes_between_members_as_percent_of_their_mean_size": 81.0}, "rev-vdW-DF2 against r²SCAN+rVV10": {"on_each_member's_sign": {"agree": 3, "disagree": 0}, "on_each_pair's_order": {"agree": 2, "disagree": 0, "too_close_to_tell": 1}, "mean_difference": 0.0333, "mean_absolute_difference_as_percent_of_the_mean_size": 10.1, "mean_absolute_difference_in_changes_between_members_as_percent_of_their_mean_size": 14.3}, "HSE06 against r²SCAN+rVV10": {"on_each_member's_sign": {"agree": 3, "disagree": 0}, "on_each_pair's_order": {"agree": 2, "disagree": 0, "too_close_to_tell": 1}, "mean_difference": 0.0, "mean_absolute_difference_as_percent_of_the_mean_size": 6.1, "mean_absolute_difference_in_changes_between_members_as_percent_of_their_mean_size": 28.6}}}, {"quantity": "the rise of the vacuum level over the slab's inside, in eV", "methods_and_checks": ["r²SCAN+rVV10, on the lowest structures that a search on learned potentials and DFT's relaxations found. A mean or a change counts from the starting surface. RPBE, rev-vdW-DF2 and HSE06 are single points on the r²SCAN+rVV10 structures and lattice, and of those only rev-vdW-DF2 has dispersion. The cell keeps the untreated lattice, so a modified layer can be strained. Energies have no zero-point, thermal or spin–orbit terms, and none is a barrier. These values haven't been checked against measurements. A rebuilt layer's shift of levels depends on the structure that its search ended in, which all the methods share. In 76 such layers a second search moved it by a mean 22% (0.24 eV) in r²SCAN+rVV10, and by up to 2 eV, with a change of sign. It moved 78 plain overlayers' shifts by a mean 4%, and seven of those by 0.05 to 0.5 eV."], "members": [{"member": "F", "r²SCAN+rVV10": 1.4, "RPBE": 1.34, "rev-vdW-DF2": 1.36, "HSE06": 1.46}, {"member": "Cl", "r²SCAN+rVV10": 2.0, "RPBE": 1.96, "rev-vdW-DF2": 1.92, "HSE06": 2.01}, {"member": "Br", "r²SCAN+rVV10": 1.98, "RPBE": 1.91, "rev-vdW-DF2": 1.86, "HSE06": 1.99}], "agreement": {"margin": 0.03, "all methods": {"on_each_member's_sign": {"agree": 3, "disagree": 0}, "on_each_pair's_order": {"agree": 2, "disagree": 0, "too_close_to_tell": 1}}, "RPBE against r²SCAN+rVV10": {"on_each_member's_sign": {"agree": 3, "disagree": 0}, "on_each_pair's_order": {"agree": 2, "disagree": 0, "too_close_to_tell": 1}, "mean_difference": -0.0567, "mean_absolute_difference_as_percent_of_the_mean_size": 3.2, "mean_absolute_difference_in_changes_between_members_as_percent_of_their_mean_size": 5.0}, "rev-vdW-DF2 against r²SCAN+rVV10": {"on_each_member's_sign": {"agree": 3, "disagree": 0}, "on_each_pair's_order": {"agree": 2, "disagree": 0, "too_close_to_tell": 1}, "mean_difference": -0.08, "mean_absolute_difference_as_percent_of_the_mean_size": 4.5, "mean_absolute_difference_in_changes_between_members_as_percent_of_their_mean_size": 13.3}, "HSE06 against r²SCAN+rVV10": {"on_each_member's_sign": {"agree": 3, "disagree": 0}, "on_each_pair's_order": {"agree": 2, "disagree": 0, "too_close_to_tell": 1}, "mean_difference": 0.0267, "mean_absolute_difference_as_percent_of_the_mean_size": 1.5, "mean_absolute_difference_in_changes_between_members_as_percent_of_their_mean_size": 8.3}}}, {"quantity": "the energy to take off HfX₄(g), in eV", "methods_and_checks": ["r²SCAN+rVV10. Each value is one local removal from the lowest structure that a search found, with ligands from within 5 Å. What stays behind was only relaxed, so a value is an upper bound, and can jump by several eV between members with the atom that was within reach and how well its hole heals. All the methods share those structures, so their agreement doesn't make such a jump a trend in etching. None has been checked against a measurement. RPBE, rev-vdW-DF2 and HSE06 are single points on the r²SCAN+rVV10 structures and lattice, and of those only rev-vdW-DF2 has dispersion. The cell keeps the untreated lattice, so a modified layer can be strained. Energies have no zero-point, thermal or spin–orbit terms, and none is a barrier."], "members": [{"member": "F", "note": "Bonds cut: 4 Hf–O and 4 Hf–F. It had 2 of its 4 ligands, and took 2 from other atoms.", "r²SCAN+rVV10": 5.3, "RPBE": 2.77, "rev-vdW-DF2": 4.41, "HSE06": 4.37}, {"member": "Cl", "note": "Bonds cut: 6 Hf–O and 7 Hf–Cl. It had 1 of its 4 ligands, and took 3 from other atoms.", "r²SCAN+rVV10": 7.39, "RPBE": 3.2, "rev-vdW-DF2": 6.38, "HSE06": 5.55}, {"member": "Br", "note": "Bonds cut: 5 Hf–O and 6 Hf–Br. It had 2 of its 4 ligands, and took 2 from other atoms.", "r²SCAN+rVV10": 6.95, "RPBE": 3.87, "rev-vdW-DF2": 6.16, "HSE06": 5.63}], "agreement": {"margin": 0.03, "all methods": {"on_each_member's_sign": {"agree": 3, "disagree": 0}, "on_each_pair's_order": {"agree": 2, "disagree": 1}}, "RPBE against r²SCAN+rVV10": {"on_each_member's_sign": {"agree": 3, "disagree": 0}, "on_each_pair's_order": {"agree": 2, "disagree": 1}, "mean_difference": -3.27, "mean_absolute_difference_as_percent_of_the_mean_size": 49.9, "mean_absolute_difference_in_changes_between_members_as_percent_of_their_mean_size": 79.4}, "rev-vdW-DF2 against r²SCAN+rVV10": {"on_each_member's_sign": {"agree": 3, "disagree": 0}, "on_each_pair's_order": {"agree": 3, "disagree": 0}, "mean_difference": -0.897, "mean_absolute_difference_as_percent_of_the_mean_size": 13.7, "mean_absolute_difference_in_changes_between_members_as_percent_of_their_mean_size": 10.5}, "HSE06 against r²SCAN+rVV10": {"on_each_member's_sign": {"agree": 3, "disagree": 0}, "on_each_pair's_order": {"agree": 2, "disagree": 1}, "mean_difference": -1.36, "mean_absolute_difference_as_percent_of_the_mean_size": 20.8, "mean_absolute_difference_in_changes_between_members_as_percent_of_their_mean_size": 43.5}}}]}